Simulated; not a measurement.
{"series": "added HCl, on bare monoclinic HfO₂(-111)", "what_changes": "the coverage", "about": "These values are gathered from the members' own records, and the series may have further members that aren't given here. A pair of members is compared in the methods that have both. The methods disagree on it if two put it in opposite orders, each by more than any stated margin, and it's otherwise too close to tell if one is within that margin. Signs are counted likewise. A percentage is null where the mean size is within the margin. Agreement between methods doesn't show that they're right.", "quantities": [{"quantity": "the mean energy of HCl(g) → HCl(surface, split or whole), in eV", "methods_and_checks": ["r²SCAN+rVV10, on the lowest structures that a search on learned potentials and DFT's relaxations found. A mean or a change counts from the starting surface. RPBE, rev-vdW-DF2 and HSE06 are single points on the r²SCAN+rVV10 structures and lattice, and of those only rev-vdW-DF2 has dispersion. The cell keeps the untreated lattice, so a modified layer can be strained. Energies have no zero-point, thermal or spin–orbit terms, and none is a barrier. These values haven't been checked against measurements."], "members": [{"member": "0.8 per nm², or 1/3 for each (1×1) cell of the unreconstructed face", "note": "The added atoms lie on the surface, and break none of its back bonds. Still whole: 0 of the 1 HCl.", "r²SCAN+rVV10": -2.22, "RPBE": -1.24, "rev-vdW-DF2": -1.92, "HSE06": -1.84}, {"member": "1.5 per nm², or 2/3 for each (1×1) cell of the unreconstructed face", "note": "The added atoms lie on the surface, and break none of its back bonds. Still whole: 0 of the 2 HCl.", "r²SCAN+rVV10": -2.22, "RPBE": -1.23, "rev-vdW-DF2": -1.92, "HSE06": -1.84}, {"member": "3.1 per nm², or 4/3 for each (1×1) cell of the unreconstructed face", "note": "Back bonds broken in the cell: 2. Added atoms that lie beneath a neighbour, other than H on N, O or a halogen: 0. Still whole: 0 of the 4 HCl. New bonds among the surface's own atoms: 1 Hf–O. Formed, and still on the surface: 1 H₂O (1 bonded to an atom of the surface).", "r²SCAN+rVV10": -2.03, "RPBE": -1.1, "rev-vdW-DF2": -1.76, "HSE06": -1.67}, {"member": "5.3 per nm², or 7/3 for each (1×1) cell of the unreconstructed face", "note": "Back bonds broken in the cell: 6. Added atoms that lie beneath a neighbour, other than H on N, O or a halogen: 0. Still whole: 0 of the 7 HCl. New bonds among the surface's own atoms: 3 Hf–O. Formed, and still on the surface: 3 H₂O (3 bonded to an atom of the surface).", "r²SCAN+rVV10": -1.75, "RPBE": -0.89, "rev-vdW-DF2": -1.52, "HSE06": -1.42}, {"member": "6.9 per nm², or 3 for each (1×1) cell of the unreconstructed face", "note": "Back bonds broken in the cell: 6. Added atoms that lie beneath a neighbour, other than H on N, O or a halogen: 0. Still whole: 0 of the 9 HCl. New bonds among the surface's own atoms: 3 Hf–O. Formed, and still on the surface: 3 H₂O (3 bonded to an atom of the surface).", "r²SCAN+rVV10": -1.54, "RPBE": -0.65, "rev-vdW-DF2": -1.3, "HSE06": -1.2}, {"member": "10.7 per nm², or 14/3 for each (1×1) cell of the unreconstructed face", "note": "Back bonds broken in the cell: 11. Added atoms that lie beneath a neighbour, other than H on N, O or a halogen: 2. Atoms other than H, N, O, S and halogens that lie over 1.2 Å from the starting places that they best match: 1 Hf (up to 5.5 Å; 1 lifted by over 1.5 Å, and at most 4.7). Still whole: 1 of the 14 HCl. New bonds among the surface's own atoms: 2 Hf–O. Formed, and still on the surface: 2 H₂O (2 bonded to an atom of the surface) and 1 H₃O⁺.", "r²SCAN+rVV10": -1.12, "RPBE": -0.48, "rev-vdW-DF2": -0.96, "HSE06": -0.85}], "agreement": {"margin": 0.03, "all methods": {"on_each_member's_sign": {"agree": 6, "disagree": 0}, "on_each_pair's_order": {"agree": 14, "disagree": 0, "too_close_to_tell": 1}}, "RPBE against r²SCAN+rVV10": {"on_each_member's_sign": {"agree": 6, "disagree": 0}, "on_each_pair's_order": {"agree": 14, "disagree": 0, "too_close_to_tell": 1}, "mean_difference": 0.882, "mean_absolute_difference_as_percent_of_the_mean_size": 48.6, "mean_absolute_difference_in_changes_between_members_as_percent_of_their_mean_size": 27.5}, "rev-vdW-DF2 against r²SCAN+rVV10": {"on_each_member's_sign": {"agree": 6, "disagree": 0}, "on_each_pair's_order": {"agree": 14, "disagree": 0, "too_close_to_tell": 1}, "mean_difference": 0.25, "mean_absolute_difference_as_percent_of_the_mean_size": 13.8, "mean_absolute_difference_in_changes_between_members_as_percent_of_their_mean_size": 12.0}, "HSE06 against r²SCAN+rVV10": {"on_each_member's_sign": {"agree": 6, "disagree": 0}, "on_each_pair's_order": {"agree": 14, "disagree": 0, "too_close_to_tell": 1}, "mean_difference": 0.343, "mean_absolute_difference_as_percent_of_the_mean_size": 18.9, "mean_absolute_difference_in_changes_between_members_as_percent_of_their_mean_size": 9.2}}}, {"quantity": "the rise of the vacuum level over the slab's inside, in eV", "methods_and_checks": [{"for": ["0.8 per nm², or 1/3 for each (1×1) cell of the unreconstructed face", "1.5 per nm², or 2/3 for each (1×1) cell of the unreconstructed face"], "about": "r²SCAN+rVV10, on the lowest structures that a search on learned potentials and DFT's relaxations found. A mean or a change counts from the starting surface. RPBE, rev-vdW-DF2 and HSE06 are single points on the r²SCAN+rVV10 structures and lattice, and of those only rev-vdW-DF2 has dispersion. The cell keeps the untreated lattice, so a modified layer can be strained. Energies have no zero-point, thermal or spin–orbit terms, and none is a barrier. These values haven't been checked against measurements."}, {"for": ["3.1 per nm², or 4/3 for each (1×1) cell of the unreconstructed face", "5.3 per nm², or 7/3 for each (1×1) cell of the unreconstructed face", "6.9 per nm², or 3 for each (1×1) cell of the unreconstructed face", "10.7 per nm², or 14/3 for each (1×1) cell of the unreconstructed face"], "about": "r²SCAN+rVV10, on the lowest structures that a search on learned potentials and DFT's relaxations found. A mean or a change counts from the starting surface. RPBE, rev-vdW-DF2 and HSE06 are single points on the r²SCAN+rVV10 structures and lattice, and of those only rev-vdW-DF2 has dispersion. The cell keeps the untreated lattice, so a modified layer can be strained. Energies have no zero-point, thermal or spin–orbit terms, and none is a barrier. These values haven't been checked against measurements. A rebuilt layer's shift of levels depends on the structure that its search ended in, which all the methods share. In 76 such layers a second search moved it by a mean 22% (0.24 eV) in r²SCAN+rVV10, and by up to 2 eV, with a change of sign. It moved 78 plain overlayers' shifts by a mean 4%, and seven of those by 0.05 to 0.5 eV."}], "members": [{"member": "0.8 per nm², or 1/3 for each (1×1) cell of the unreconstructed face", "r²SCAN+rVV10": 0.08, "RPBE": 0.1, "rev-vdW-DF2": 0.08, "HSE06": 0.09}, {"member": "1.5 per nm², or 2/3 for each (1×1) cell of the unreconstructed face", "r²SCAN+rVV10": 0.12, "RPBE": 0.16, "rev-vdW-DF2": 0.11, "HSE06": 0.13}, {"member": "3.1 per nm², or 4/3 for each (1×1) cell of the unreconstructed face", "r²SCAN+rVV10": 0.27, "RPBE": 0.33, "rev-vdW-DF2": 0.24, "HSE06": 0.29}, {"member": "5.3 per nm², or 7/3 for each (1×1) cell of the unreconstructed face", "r²SCAN+rVV10": 0.82, "RPBE": 0.86, "rev-vdW-DF2": 0.73, "HSE06": 0.87}, {"member": "6.9 per nm², or 3 for each (1×1) cell of the unreconstructed face", "r²SCAN+rVV10": 1.44, "RPBE": 1.46, "rev-vdW-DF2": 1.31, "HSE06": 1.52}, {"member": "10.7 per nm², or 14/3 for each (1×1) cell of the unreconstructed face", "r²SCAN+rVV10": 2.02, "RPBE": 2.05, "rev-vdW-DF2": 1.86, "HSE06": 2.14}], "agreement": {"margin": 0.03, "all methods": {"on_each_member's_sign": {"agree": 6, "disagree": 0}, "on_each_pair's_order": {"agree": 14, "disagree": 0, "too_close_to_tell": 1}}, "RPBE against r²SCAN+rVV10": {"on_each_member's_sign": {"agree": 6, "disagree": 0}, "on_each_pair's_order": {"agree": 15, "disagree": 0}, "mean_difference": 0.035, "mean_absolute_difference_as_percent_of_the_mean_size": 4.4, "mean_absolute_difference_in_changes_between_members_as_percent_of_their_mean_size": 1.9}, "rev-vdW-DF2 against r²SCAN+rVV10": {"on_each_member's_sign": {"agree": 6, "disagree": 0}, "on_each_pair's_order": {"agree": 14, "disagree": 0, "too_close_to_tell": 1}, "mean_difference": -0.07, "mean_absolute_difference_as_percent_of_the_mean_size": 8.8, "mean_absolute_difference_in_changes_between_members_as_percent_of_their_mean_size": 8.6}, "HSE06 against r²SCAN+rVV10": {"on_each_member's_sign": {"agree": 6, "disagree": 0}, "on_each_pair's_order": {"agree": 15, "disagree": 0}, "mean_difference": 0.0483, "mean_absolute_difference_as_percent_of_the_mean_size": 6.1, "mean_absolute_difference_in_changes_between_members_as_percent_of_their_mean_size": 5.6}}}, {"quantity": "the energy to take off H₂O(g), in eV", "methods_and_checks": ["r²SCAN+rVV10. Each value is one local removal from the lowest structure that a search found, with ligands from within 5 Å. What stays behind was only relaxed, so a value is an upper bound, and can jump by several eV between members with the atom that was within reach and how well its hole heals. All the methods share those structures, so their agreement doesn't make such a jump a trend in etching. None has been checked against a measurement. RPBE, rev-vdW-DF2 and HSE06 are single points on the r²SCAN+rVV10 structures and lattice, and of those only rev-vdW-DF2 has dispersion. The cell keeps the untreated lattice, so a modified layer can be strained. Energies have no zero-point, thermal or spin–orbit terms, and none is a barrier."], "members": [{"member": "1.5 per nm², or 2/3 for each (1×1) cell of the unreconstructed face", "note": "Bonds cut: 3 Hf–O and 2 O–H. It had none of its 2 ligands, and took 2 from other atoms. With the rest in its lowest known form it would be 2.02 eV in r²SCAN+rVV10.", "r²SCAN+rVV10": 2.95, "RPBE": 1.93, "rev-vdW-DF2": 2.64, "HSE06": 2.59}, {"member": "3.1 per nm², or 4/3 for each (1×1) cell of the unreconstructed face", "note": "Bonds cut: 1 Hf–O. It had 2 of its 2 ligands already.", "r²SCAN+rVV10": 1.42, "RPBE": 0.78, "rev-vdW-DF2": 1.25, "HSE06": 1.11}, {"member": "5.3 per nm², or 7/3 for each (1×1) cell of the unreconstructed face", "note": "Bonds cut: 1 Hf–O. It had 2 of its 2 ligands already.", "r²SCAN+rVV10": 1.48, "RPBE": 0.83, "rev-vdW-DF2": 1.34, "HSE06": 1.22}, {"member": "6.9 per nm², or 3 for each (1×1) cell of the unreconstructed face", "note": "Bonds cut: 1 Hf–O. It had 2 of its 2 ligands already.", "r²SCAN+rVV10": 1.41, "RPBE": 0.71, "rev-vdW-DF2": 1.25, "HSE06": 1.12}, {"member": "10.7 per nm², or 14/3 for each (1×1) cell of the unreconstructed face", "note": "Bonds cut: 1 Hf–O, 1 O–H and 1 Cl–H. It had 2 of its 2 ligands, but by the net change it left 1 of those behind, and took 1 from other atoms.", "r²SCAN+rVV10": 0.94, "RPBE": 0.55, "rev-vdW-DF2": 0.86, "HSE06": 0.7}], "agreement": {"margin": 0.03, "all methods": {"on_each_member's_sign": {"agree": 5, "disagree": 0}, "on_each_pair's_order": {"agree": 9, "disagree": 0, "too_close_to_tell": 1}}, "RPBE against r²SCAN+rVV10": {"on_each_member's_sign": {"agree": 5, "disagree": 0}, "on_each_pair's_order": {"agree": 9, "disagree": 0, "too_close_to_tell": 1}, "mean_difference": -0.68, "mean_absolute_difference_as_percent_of_the_mean_size": 41.5, "mean_absolute_difference_in_changes_between_members_as_percent_of_their_mean_size": 32.3}, "rev-vdW-DF2 against r²SCAN+rVV10": {"on_each_member's_sign": {"agree": 5, "disagree": 0}, "on_each_pair's_order": {"agree": 9, "disagree": 0, "too_close_to_tell": 1}, "mean_difference": -0.172, "mean_absolute_difference_as_percent_of_the_mean_size": 10.5, "mean_absolute_difference_in_changes_between_members_as_percent_of_their_mean_size": 12.0}, "HSE06 against r²SCAN+rVV10": {"on_each_member's_sign": {"agree": 5, "disagree": 0}, "on_each_pair's_order": {"agree": 9, "disagree": 0, "too_close_to_tell": 1}, "mean_difference": -0.292, "mean_absolute_difference_as_percent_of_the_mean_size": 17.8, "mean_absolute_difference_in_changes_between_members_as_percent_of_their_mean_size": 7.1}}}, {"quantity": "the energy to take off HfCl₄(g), in eV", "methods_and_checks": ["r²SCAN+rVV10. Each value is one local removal from the lowest structure that a search found, with ligands from within 5 Å. What stays behind was only relaxed, so a value is an upper bound, and can jump by several eV between members with the atom that was within reach and how well its hole heals. All the methods share those structures, so their agreement doesn't make such a jump a trend in etching. None has been checked against a measurement. RPBE, rev-vdW-DF2 and HSE06 are single points on the r²SCAN+rVV10 structures and lattice, and of those only rev-vdW-DF2 has dispersion. The cell keeps the untreated lattice, so a modified layer can be strained. Energies have no zero-point, thermal or spin–orbit terms, and none is a barrier."], "members": [{"member": "5.3 per nm², or 7/3 for each (1×1) cell of the unreconstructed face", "note": "Bonds cut: 7 Hf–O and 6 Hf–Cl. It had none of its 4 ligands, and took 4 from other atoms. With the rest in its lowest known form it would be 6.08 eV in r²SCAN+rVV10.", "r²SCAN+rVV10": 6.97, "RPBE": 2.98, "rev-vdW-DF2": 6.0, "HSE06": 5.33}, {"member": "6.9 per nm², or 3 for each (1×1) cell of the unreconstructed face", "note": "Bonds cut: 6 Hf–O and 3 Hf–Cl. It had 1 of its 4 ligands, and took 3 from other atoms. With the rest in its lowest known form it would be 4.89 eV in r²SCAN+rVV10.", "r²SCAN+rVV10": 5.49, "RPBE": 1.25, "rev-vdW-DF2": 4.58, "HSE06": 3.82}, {"member": "10.7 per nm², or 14/3 for each (1×1) cell of the unreconstructed face", "note": "Bonds cut: 2 Hf–Cl. It had 4 of its 4 ligands already.", "r²SCAN+rVV10": 1.56, "RPBE": -0.05, "rev-vdW-DF2": 1.29, "HSE06": 0.75}], "agreement": {"margin": 0.03, "all methods": {"on_each_member's_sign": {"agree": 2, "disagree": 1}, "on_each_pair's_order": {"agree": 3, "disagree": 0}}, "RPBE against r²SCAN+rVV10": {"on_each_member's_sign": {"agree": 2, "disagree": 1}, "on_each_pair's_order": {"agree": 3, "disagree": 0}, "mean_difference": -3.28, "mean_absolute_difference_as_percent_of_the_mean_size": 70.2, "mean_absolute_difference_in_changes_between_members_as_percent_of_their_mean_size": 48.6}, "rev-vdW-DF2 against r²SCAN+rVV10": {"on_each_member's_sign": {"agree": 3, "disagree": 0}, "on_each_pair's_order": {"agree": 3, "disagree": 0}, "mean_difference": -0.717, "mean_absolute_difference_as_percent_of_the_mean_size": 15.3, "mean_absolute_difference_in_changes_between_members_as_percent_of_their_mean_size": 12.9}, "HSE06 against r²SCAN+rVV10": {"on_each_member's_sign": {"agree": 3, "disagree": 0}, "on_each_pair's_order": {"agree": 3, "disagree": 0}, "mean_difference": -1.37, "mean_absolute_difference_as_percent_of_the_mean_size": 29.4, "mean_absolute_difference_in_changes_between_members_as_percent_of_their_mean_size": 15.9}}}]}